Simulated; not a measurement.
{"series": "Selective deposition: HfCp(NMe₂)₃ [(cyclopentadienyl)tris(dimethylamido)hafnium] on a layer of Si(nBu)(OH)₃ [butyltrihydroxysilane] on each surface", "what_changes": "the surface", "about": "These values are gathered from the members' own records, and the series may have further members that aren't given here. A pair of members is compared in the methods that have both. The methods disagree on it if two put it in opposite orders, each by more than any stated margin, and it's otherwise too close to tell if one is within that margin. Signs are counted likewise. A percentage is null where the mean size is within the margin. Agreement between methods doesn't show that they're right.", "quantities": [{"quantity": "the whole precursor's adsorption energy on the full layer, in eV", "methods_and_checks": ["Plane-wave PAW DFT on slabs in the DFT code. Learned potentials proposed the structures, r²SCAN+rVV10 converged them, and any other method is a single point on those. Energies have no zero-point terms. Each member has the fastest of its searched reactions, by transition-state theory at 250 °C and 10 Pa, so the sort can change along the series. A product can fall back until its by-product leaves, or until a further step uses it up, which is assumed to take a second. An H atom that splits off an arriving molecule on a metal is assumed not to return. The layer is one packing in a small periodic cell, on an ideal slab, and a missing molecule repeats in every cell. A real layer has a range of gaps, and boundaries and dirt, and can spread aside to make room. A co-reactant can also change it, as by hydrolysing a silane's remaining ligands. So these numbers don't say whether a real film grows. No barrier in a layer has been checked against a measurement. Forty cases on layers were searched again, from another seed and with twice the effort. In r²SCAN+rVV10, 76 bound states moved by 0.06 eV on average (5% of the binding), and three were lower by 0.2 to 0.9 eV. 126 reactions' tops moved by 0.15 eV (13% of their mean distance from the gas's level): 12 were lower by 0.2 to 1.3 eV, and 14 higher by 0.2 to 1.0. So the fastest rate at 250 °C moved over a hundredfold on 17 of 75 faces. Both searches share their potentials and their rules for sites, and can miss the same path. These are calculated steps on ideal slabs, and no forecast of whether or where a film grows, even where the methods agree. A rule that we built on such steps called 22 of 50 published cases of selective deposition rightly (44%), where always saying “no selectivity” gets 25."], "members": [{"member": "amorphous HfO₂ with 6.7 OH per nm²", "r²SCAN+rVV10": -0.99, "rev-vdW-DF2": -0.89, "optB88-vdW": -1.34, "HSE06-D3(BJ)": -0.98, "ωB97M-V": -1.18}, {"member": "amorphous SiO₂ with 4.1 OH per nm²", "r²SCAN+rVV10": -1.0, "rev-vdW-DF2": -0.88, "optB88-vdW": -1.33, "HSE06-D3(BJ)": -1.0, "ωB97M-V": -1.13}, {"member": "amorphous Si₃N₄ with 4.3 NH₂ and 4.3 NH per nm²", "r²SCAN+rVV10": -0.73, "rev-vdW-DF2": -0.62, "optB88-vdW": -1.04, "HSE06-D3(BJ)": -0.7, "ωB97M-V": -0.9}]}, {"quantity": "the energy of the fastest reaction's top on the full layer, from the reactants, in eV"}, {"quantity": "the whole precursor's adsorption energy on the layer with one molecule missing, in eV", "methods_and_checks": ["Plane-wave PAW DFT on slabs in the DFT code. Learned potentials proposed the structures, r²SCAN+rVV10 converged them, and any other method is a single point on those. Energies have no zero-point terms. Each member has the fastest of its searched reactions, by transition-state theory at 250 °C and 10 Pa, so the sort can change along the series. A product can fall back until its by-product leaves, or until a further step uses it up, which is assumed to take a second. An H atom that splits off an arriving molecule on a metal is assumed not to return. The layer is one packing in a small periodic cell, on an ideal slab, and a missing molecule repeats in every cell. A real layer has a range of gaps, and boundaries and dirt, and can spread aside to make room. A co-reactant can also change it, as by hydrolysing a silane's remaining ligands. So these numbers don't say whether a real film grows. No barrier in a layer has been checked against a measurement. Forty cases on layers were searched again, from another seed and with twice the effort. In r²SCAN+rVV10, 76 bound states moved by 0.06 eV on average (5% of the binding), and three were lower by 0.2 to 0.9 eV. 126 reactions' tops moved by 0.15 eV (13% of their mean distance from the gas's level): 12 were lower by 0.2 to 1.3 eV, and 14 higher by 0.2 to 1.0. So the fastest rate at 250 °C moved over a hundredfold on 17 of 75 faces. Both searches share their potentials and their rules for sites, and can miss the same path. These are calculated steps on ideal slabs, and no forecast of whether or where a film grows, even where the methods agree. A rule that we built on such steps called 22 of 50 published cases of selective deposition rightly (44%), where always saying “no selectivity” gets 25."], "members": [{"member": "amorphous HfO₂ with 6.7 OH per nm²", "r²SCAN+rVV10": -0.93, "rev-vdW-DF2": -0.78, "optB88-vdW": -1.14, "HSE06-D3(BJ)": -0.91, "ωB97M-V": -1.09}, {"member": "amorphous SiO₂ with 4.1 OH per nm²", "note": "The full layer's own pose binds less well without the missing molecule.", "r²SCAN+rVV10": -0.82, "rev-vdW-DF2": -0.72, "optB88-vdW": -1.21, "HSE06-D3(BJ)": -0.87, "ωB97M-V": -0.95}, {"member": "amorphous Si₃N₄ with 4.3 NH₂ and 4.3 NH per nm²", "r²SCAN+rVV10": -1.13, "rev-vdW-DF2": -1.12, "optB88-vdW": -1.55, "HSE06-D3(BJ)": -1.16, "ωB97M-V": -1.23}]}, {"quantity": "the energy of the fastest reaction's top on the layer with one molecule missing, from the reactants, in eV"}]}